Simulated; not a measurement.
{"material": "F-43m NbFeSb(100) on Fm-3m MgO(100)", "family": "junctions of semiconductors and insulators", "design": {"substrate": "MgO", "film": "NbFeSb", "fit": 1}, "method": "One abrupt interface between two stoichiometric slabs in vacuum, at 0 K, with the film strained to the substrate. Indices are on the axes of each space group's standard setting. Each crystal was relaxed beforehand in r²SCAN+rVV10 in VASP. The learned potential PET-MAD ranked its faces and endings, and with D3 chose the arrangement, and but for magnetic metals and some other magnets set the film's thinning and inner displacements and each slab's far face, which DFT holds as they are. r²SCAN+rVV10 in our DFT code (PAW, 480 eV, dipole correction) relaxed up to 6 Å on each side of the interface, and the same atoms of each slab alone, for up to three pairs of endings. The values are those of the pair with the highest work of separation less the cost of its two cuts, which is the potential's less what the bare slabs gain in DFT. Band edges are those of the unstrained bulk crystals in HSE06, plus any spin–orbit shift from r²SCAN in VASP, lined up by the atoms' potentials in each slab's middle, and followed to the interface along any field there.", "check_against_measurements": {"summary": "The valence offsets were compared with published measurements on 103 pairs, whatever face was measured, and the conduction offsets on 40, many of them derived from measured gaps. They were 0.91 and 0.93 eV off (root mean square). Half of the valence offsets were within 0.38 eV, but 19 missed by over 1 eV, and the worst by 3.9 eV. Sorted afterwards, those with a face that is said to be made neutral by a partly filled plane, or with a warning of a field, did no better than predicting no change, and those with a gap of over 6 eV were about 1.2 eV off. The work and the dipole are unchecked. About a fifth of the library was added after this comparison: most of its magnets, ordered alloys and semimetals, every crystal of over 24 atoms, and those with Pr, Nd or a noble gas.", "properties": {"valence offset": {"bar": "missed, with a mean error in a change of 0.92 eV, against a bar of 0.35 and 1.76 for predicting no change", "least_change_taken_as_resolved": "0.95 eV"}, "conduction offset": {"bar": "missed, with a mean error in a change of 0.70 eV, against a bar of 0.35 and 1.42 for predicting no change", "least_change_taken_as_resolved": "0.95 eV"}}}, "known_limit": "Our DFT code often warns that a k-mesh, which is shifted off Γ, lacks the crystal's symmetry. For 107 bulk crystals with that warning, the HSE06 gaps were within 0.1 eV of VASP's. Its effect on the slabs is untested.", "warnings": ["Nothing tests how far the two crystals would react in time, or whether this interface could be grown. Other faces, endings or oxygen contents can give very different values."], "caution": "Some of these results are doubtful; see the notes after them.", "substrate": {"formula": "MgO", "space_group": "Fm-3m", "lattice_lengths_A": [4.185, 4.185, 4.185], "face": "(100)", "cells_in_the_ending": 1, "outer_planes_before_relaxing": "MgO, MgO at 2.1 Å", "on_the_relaxed_bare_face": "each element's outermost atom lies at a depth of 0.0 Å for O and 0.0 Å for Mg", "hse06_gap_eV": 6.69, "r2scan_rvv10_gap_without_spin_orbit_coupling_eV": 5.78, "spin_orbit_coupling_included": false, "bare_ionisation_energy_eV": 6.3, "bare_electron_affinity_eV": -0.39}, "film": {"formula": "NbFeSb", "space_group": "F-43m", "lattice_lengths_A": [5.91, 5.91, 5.91], "face": "(100)", "cells_in_the_ending": 2, "outer_planes_before_relaxing": "Fe, Nb₂Sb₂ at 1.5 Å, Fe₂ at 3.0 Å", "on_the_relaxed_bare_face": "each element's outermost atom lies at a depth of 0.0 Å for Fe, 1.0 Å for Sb and 1.2 Å for Nb", "note": "The lattice lengths are the unstrained crystal's, and the bare levels the strained film's.", "hse06_gap_eV": 1.26, "r2scan_rvv10_gap_without_spin_orbit_coupling_eV": 0.75, "spin_orbit_coupling_included": true, "bare_ionisation_energy_eV": 4.49, "bare_electron_affinity_eV": 3.24}, "fit": "2 cells of NbFeSb(100) on 4 of MgO(100), with [001] along [011], in 35.0 Å² and 120 atoms; the film is strained by +0.1% and +0.1% in the plane and +0.1% along its normal", "values": {"valence_offset_eV": 2.64, "conduction_offset_eV": -2.8, "work_of_separation_J_per_m2": 1.13, "shortest_distance_across_A": 1.92, "interface_dipole_eV": 0.84, "alignment": "straddling (type I), with the lower conduction edge in NbFeSb and the higher valence edge in NbFeSb"}, "standard_errors": {}, "definitions": {"valence_offset_eV": "The film's valence edge less the substrate's.", "conduction_offset_eV": "The film's conduction edge less the substrate's.", "work_of_separation_J_per_m2": "The energy to part the interface into two relaxed slabs, with the film still strained.", "shortest_distance_across_A": "The shortest distance between an atom of the substrate and one of the film.", "interface_dipole_eV": "How far joining raises the film's levels against the substrate's, from where a common vacuum level puts them."}, "search": ["the learned potential PET-MAD, with D3's dispersion, relaxed 32 placings, and has a work of separation of 1.21 J/m² for this one", "MgO ends, before relaxing and in one cell of its face, in MgO, MgO at 2.1 Å", "NbFeSb(100) is made neutral by a partly filled outer plane, and ends, before relaxing and in 2 cells of its face, in Fe, Nb₂Sb₂ at 1.5 Å, Fe₂ at 3.0 Å"], "other_endings": [], "bonding": "shortest distance across 1.92 Å (Fe–O, the film's atom first); contacts within 1.17 times their covalent radii and 0.7 Å of both atoms' shortest: Fe–O 2.9 per nm² at 1.92 Å, Sb–Mg 5.7 per nm² at 3.24 Å", "structure": {"cell_A": [[5.918, 0.0, 0.0], [0.0, 5.918, 0.0], [0.0, 0.0, 56.0]], "symbols": "Mg O Mg O Mg O Mg O Mg O Mg O Mg O Mg O Mg O Mg O Mg O Mg O Mg O Mg O Mg O Mg O Mg O Mg O Mg O Mg O Mg O Mg O Mg O Mg O Mg O Mg O Mg O Mg O Mg O Mg O Mg O Mg O Mg O Mg O Mg O Mg O Fe Nb Sb Nb Sb Fe Fe Nb Sb Nb Sb Fe Fe Nb Sb Nb Sb Fe Fe Nb Sb Nb Sb Fe Fe Nb Sb Nb Sb Fe Fe Nb Sb Nb Sb Fe Fe Nb Sb Nb Sb Fe Fe Nb Sb Nb Sb Fe", "substrate_atoms": 72, "positions_from_the_learned_potential_A": [[5.92, 5.92, 7.04], [1.48, 1.48, 7.02], [1.48, 1.48, 9.12], [5.92, 5.92, 9.14], [2.96, 2.96, 11.22], [1.48, 1.48, 11.24], [1.48, 1.48, 13.32], [0.0, 2.96, 13.32], [0.0, 0.0, 15.41], [1.48, 1.48, 15.41], [1.48, 1.48, 17.5], [2.96, 0.0, 17.5], [5.92, 5.92, 19.61], [1.48, 1.48, 19.59], [1.48, 1.48, 21.69], [5.91, 5.91, 21.68], [0.04, 0.03, 23.8], [1.49, 1.48, 23.72], [5.92, 2.96, 7.04], [1.48, 4.44, 7.02], [1.48, 4.44, 9.12], [5.92, 2.96, 9.14], [2.96, 5.92, 11.22], [1.48, 4.44, 11.24], [1.48, 4.44, 13.32], [0.0, 5.92, 13.32], [0.0, 2.96, 15.41], [1.48, 4.44, 15.41], [1.48, 4.44, 17.5], [2.96, 2.96, 17.5], [0.0, 2.96, 19.61], [1.48, 4.44, 19.58], [1.48, 4.44, 21.7], [5.91, 2.97, 21.68], [0.03, 2.93, 23.85], [1.48, 4.44, 23.74], [2.96, 5.92, 7.04], [4.44, 1.48, 7.02], [4.44, 1.48, 9.12], [2.96, 5.92, 9.14], [5.92, 2.96, 11.22], [4.44, 1.48, 11.24], [4.44, 1.48, 13.32], [2.96, 2.96, 13.32], [2.96, 0.0, 15.41], [4.44, 1.48, 15.41], [4.44, 1.48, 17.5], [5.92, 0.0, 17.5], [2.96, 5.92, 19.61], [4.44, 1.48, 19.58], [4.44, 1.48, 21.7], [2.97, 5.91, 21.68], [2.94, 0.03, 23.85], [4.44, 1.48, 23.74], [2.96, 2.96, 7.04], [4.44, 4.44, 7.02], [4.44, 4.44, 9.12], [2.96, 2.96, 9.14], [5.92, 5.92, 11.22], [4.44, 4.44, 11.24], [4.44, 4.44, 13.32], [2.96, 5.92, 13.32], [2.96, 2.96, 15.41], [4.44, 4.44, 15.41], [4.44, 4.44, 17.5], [5.92, 2.96, 17.5], [2.96, 2.96, 19.61], [4.44, 4.44, 19.58], [4.44, 4.44, 21.69], [2.97, 2.97, 21.68], [2.93, 2.92, 23.8], [4.44, 4.44, 23.9], [1.52, 1.46, 48.98], [0.17, 2.8, 47.66], [3.15, 3.1, 47.98], [2.85, 0.12, 47.67], [5.79, 5.74, 47.98], [1.51, 4.42, 46.31], [4.47, 1.46, 46.31], [0.03, 5.89, 44.9], [2.99, 5.9, 44.81], [3.0, 2.94, 44.89], [0.04, 2.94, 44.81], [1.51, 1.45, 43.37], [4.47, 4.41, 43.37], [0.03, 2.94, 41.89], [2.99, 2.93, 41.89], [2.99, 5.89, 41.89], [0.03, 5.89, 41.89], [1.51, 4.41, 40.41], [4.47, 1.45, 40.41], [0.03, 5.89, 38.94], [2.99, 5.89, 38.94], [2.99, 2.94, 38.94], [0.03, 2.93, 38.94], [1.51, 1.45, 37.46], [4.47, 4.41, 37.46], [0.03, 2.94, 35.98], [2.99, 2.93, 35.98], [2.99, 5.89, 35.98], [0.03, 5.89, 35.98], [1.51, 4.41, 34.5], [4.47, 1.45, 34.5], [0.03, 5.89, 33.02], [2.99, 5.89, 33.02], [2.99, 2.94, 33.02], [0.03, 2.93, 33.02], [1.51, 1.45, 31.54], [4.47, 4.41, 31.54], [0.03, 2.94, 30.03], [2.99, 2.94, 30.1], [2.98, 5.9, 30.03], [0.03, 5.9, 30.11], [1.51, 4.42, 28.61], [4.47, 1.46, 28.61], [5.79, 5.76, 27.25], [2.83, 0.15, 26.97], [3.12, 3.1, 27.24], [0.17, 2.8, 26.96], [4.45, 4.43, 25.87]], "relaxed_positions_A": [[5.92, 5.92, 7.04], [1.48, 1.48, 7.02], [1.48, 1.48, 9.12], [5.92, 5.92, 9.14], [2.96, 2.96, 11.22], [1.48, 1.48, 11.24], [1.48, 1.48, 13.32], [0.0, 2.96, 13.32], [0.0, 0.0, 15.41], [1.48, 1.48, 15.41], [1.48, 1.48, 17.5], [2.96, 0.0, 17.5], [5.92, 5.92, 19.61], [1.48, 1.48, 19.62], [1.48, 1.48, 21.71], [5.9, 5.91, 21.72], [0.04, 0.04, 23.82], [1.48, 1.48, 23.77], [5.92, 2.96, 7.04], [1.48, 4.44, 7.02], [1.48, 4.44, 9.12], [5.92, 2.96, 9.14], [2.96, 5.92, 11.22], [1.48, 4.44, 11.24], [1.48, 4.44, 13.32], [0.0, 5.92, 13.32], [0.0, 2.96, 15.41], [1.48, 4.44, 15.41], [1.48, 4.44, 17.5], [2.96, 2.96, 17.5], [-0.0, 2.96, 19.61], [1.48, 4.44, 19.61], [1.48, 4.44, 21.73], [5.9, 2.97, 21.72], [0.03, 2.92, 23.86], [1.48, 4.44, 23.79], [2.96, 5.92, 7.04], [4.44, 1.48, 7.02], [4.44, 1.48, 9.12], [2.96, 5.92, 9.14], [5.92, 2.96, 11.22], [4.44, 1.48, 11.24], [4.44, 1.48, 13.32], [2.96, 2.96, 13.32], [2.96, 0.0, 15.41], [4.44, 1.48, 15.41], [4.44, 1.48, 17.5], [5.92, 0.0, 17.5], [2.96, 5.92, 19.61], [4.44, 1.48, 19.61], [4.44, 1.48, 21.73], [2.97, 5.91, 21.72], [2.92, 0.04, 23.86], [4.44, 1.48, 23.79], [2.96, 2.96, 7.04], [4.44, 4.44, 7.02], [4.44, 4.44, 9.12], [2.96, 2.96, 9.14], [5.92, 5.92, 11.22], [4.44, 4.44, 11.24], [4.44, 4.44, 13.32], [2.96, 5.92, 13.32], [2.96, 2.96, 15.41], [4.44, 4.44, 15.41], [4.44, 4.44, 17.5], [5.92, 2.96, 17.5], [2.96, 2.96, 19.61], [4.44, 4.44, 19.6], [4.44, 4.44, 21.69], [2.97, 2.97, 21.72], [2.92, 2.92, 23.82], [4.44, 4.44, 24.01], [1.48, 1.49, 49.14], [0.14, 2.83, 47.82], [3.11, 3.13, 48.14], [2.82, 0.15, 47.82], [5.76, 5.77, 48.14], [1.48, 4.45, 46.46], [4.44, 1.49, 46.46], [-0.01, 5.92, 45.05], [2.95, 5.93, 44.96], [2.96, 2.97, 45.05], [0.0, 2.97, 44.96], [1.48, 1.49, 43.53], [4.43, 4.44, 43.53], [-0.0, 2.97, 42.05], [2.95, 2.97, 42.05], [2.96, 5.93, 42.05], [-0.0, 5.92, 42.05], [1.48, 4.44, 40.57], [4.43, 1.49, 40.57], [-0.0, 5.93, 39.09], [2.95, 5.92, 39.09], [2.96, 2.97, 39.09], [-0.0, 2.97, 39.09], [1.48, 1.49, 37.61], [4.43, 4.44, 37.61], [-0.0, 2.97, 36.13], [2.95, 2.97, 36.13], [2.96, 5.93, 36.13], [-0.0, 5.92, 36.13], [1.48, 4.44, 34.66], [4.43, 1.49, 34.66], [-0.0, 5.93, 33.18], [2.95, 5.92, 33.18], [2.96, 2.97, 33.18], [-0.0, 2.97, 33.18], [1.48, 1.49, 31.7], [4.43, 4.44, 31.7], [-0.02, 2.98, 30.17], [2.94, 2.95, 30.27], [2.97, 5.91, 30.17], [0.01, 5.94, 30.27], [1.48, 4.44, 28.75], [4.44, 1.49, 28.75], [5.7, 5.71, 27.42], [2.77, 0.19, 27.09], [3.17, 3.18, 27.42], [0.18, 2.78, 27.09], [4.44, 4.44, 25.92]], "largest_force_eV_per_A": 0.057}, "notes_on_the_results": {"warnings": ["Alone, the slab of NbFeSb has states deep in its gap, as a face that isn't fully reconstructed does. Its bare levels, the dipole and the work may therefore be far from a real surface's, and so may the line-up where the crystals hardly bond.", "The joined cell has next to no gap in r²SCAN, so the offsets depend on how the states there are filled."]}, "run_times": ["structure search with the learned potential PET-MAD and D3 (120 atoms): 236 s on 16 vCPUs (AMD EPYC).", "r²SCAN+rVV10 potentials and edges of a bulk crystal in our DFT code, 2 runs (2 to 3 atoms): 3 to 6 s each on 16 vCPUs (AMD EPYC, Intel Xeon).", "HSE06 band edges of a bulk crystal in our DFT code, 2 runs (2 to 3 atoms): 4 to 11 s each on 16 vCPUs (AMD EPYC).", "r²SCAN+rVV10 relaxation of a slab in our DFT code, 3 runs (48 to 120 atoms): 53 to 1,422 s each on 16 vCPUs (AMD EPYC, Intel Xeon).", "r²SCAN+rVV10 single point of a slab in our DFT code, 3 runs (48 to 120 atoms): 23 to 194 s each on 16 vCPUs (AMD EPYC, Intel Xeon)."]}